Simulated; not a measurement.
{"series": "Local modes of C_O–v_O in β-Ga₂O₃, by charge", "what_changes": "the charge", "about": "These values are gathered from the members' own records, and the series may have further members that aren't given here. A pair of members is compared in the methods that have both. The methods disagree on it if two put it in opposite orders, each by more than any stated margin, and it's otherwise too close to tell if one is within that margin. Signs are counted likewise. A percentage is null where the mean size is within the margin. Agreement between methods doesn't show that they're right.", "quantities": [{"quantity": "the harmonic wavenumber of the highest local vibrational mode of the defect's light atoms and their neighbours, in cm⁻¹", "methods_and_checks": ["Plane-wave PAW DFT in VASP, by finite displacements, in cells of 64 to 224 sites. Each method relaxes the defect itself, on one fixed lattice. A mode counts as local only outside the host's phonon bands, so a defect with none may still vibrate faster than one whose mode lies in a gap between them. Another method's value is for the mode that is highest in r²SCAN, though it may not be that method's own highest. It's r²SCAN's value times their ratio, which may be from a smaller cell or fewer k-points. A small v is a vacancy. For modes of heavier atoms, r²SCAN passed a check against 45 measured lines in semiconductors, with none in an oxide. It found no mode for one. Its harmonic values of the rest were 2.0% off on average and 9% at worst, and its changes between defects in one host were 8% off, with the right sign in 269 of the 270 that were over 3%. HSE06 was about 2% off, and PBEsol and RPBE 3 to 4% too low."], "members": [{"member": "-2", "note": "In r²SCAN it lies 16% above the host's phonon bands. The light atom with the largest share is C (89%), which is nearest to Ga at 1.87 Å and Ga at 1.93 Å.", "r²SCAN": 935.0, "HSE06": 932.0, "PBEsol": 908.0, "RPBE": 932.0}, {"member": "+2", "note": "In r²SCAN it lies 2% above the host's phonon bands, but so near them that the longest longitudinal optical waves, which the cell lacks, may reach it. The light atom with the largest share is C (86%), which is nearest to O at 1.57 Å and Ga at 1.95 Å. Its form may be metastable in r²SCAN.", "r²SCAN": 825.0, "HSE06": 825.0, "PBEsol": 802.0, "RPBE": 819.0}], "agreement": {"margin": 10.0, "all methods": {"on_each_member's_sign": {"agree": 2, "disagree": 0}, "on_each_pair's_order": {"agree": 1, "disagree": 0}}, "HSE06 against r²SCAN": {"on_each_member's_sign": {"agree": 2, "disagree": 0}, "on_each_pair's_order": {"agree": 1, "disagree": 0}, "mean_difference": -1.5, "mean_absolute_difference_as_percent_of_the_mean_size": 0.2, "mean_absolute_difference_in_changes_between_members_as_percent_of_their_mean_size": 2.7}, "PBEsol against r²SCAN": {"on_each_member's_sign": {"agree": 2, "disagree": 0}, "on_each_pair's_order": {"agree": 1, "disagree": 0}, "mean_difference": -25.0, "mean_absolute_difference_as_percent_of_the_mean_size": 2.8, "mean_absolute_difference_in_changes_between_members_as_percent_of_their_mean_size": 3.6}, "RPBE against r²SCAN": {"on_each_member's_sign": {"agree": 2, "disagree": 0}, "on_each_pair's_order": {"agree": 1, "disagree": 0}, "mean_difference": -4.5, "mean_absolute_difference_as_percent_of_the_mean_size": 0.5, "mean_absolute_difference_in_changes_between_members_as_percent_of_their_mean_size": 2.7}}}]}